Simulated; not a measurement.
{"material": "Fd-3m Bi₂Ru₂O₇(110) on P4₂/mnm GeO₂(100)", "family": "metals on semiconductors and insulators", "design": {"substrate": "GeO2", "film": "Bi2Ru2O7", "fit": 1}, "method": "One abrupt interface between two stoichiometric slabs in vacuum, at 0 K, with the film strained to the substrate. Indices are on the axes of each space group's standard setting. Each crystal was relaxed beforehand in r²SCAN+rVV10 in VASP. The learned potential PET-MAD ranked its faces and endings, and with D3 chose the arrangement, and but for magnetic metals and some other magnets set the film's thinning and inner displacements and each slab's far face, which DFT holds as they are. r²SCAN+rVV10 in our DFT code (PAW, 480 eV, dipole correction) relaxed up to 6 Å on each side of the interface, and the same atoms of each slab alone, for up to three pairs of endings. The values are those of the pair with the highest work of separation less the cost of its two cuts, which is the potential's less what the bare slabs gain in DFT. Band edges are those of the unstrained bulk crystals in HSE06, plus any spin–orbit shift from r²SCAN in VASP, lined up by the atoms' potentials in each slab's middle, and followed to the interface along any field there.", "check_against_measurements": {"summary": "The barriers were compared with published measurements on 249 pairs, whatever face was measured and with a pair's two barriers related by its measured gap, and were 0.45 eV off for electrons and 0.53 for holes (root mean square), with the largest misses on wide gaps. Their differences between two substrates under one metal beat predicting none, though for electrons only narrowly without the gaps of over 5 eV, but those between two metals on one substrate didn't: they were 0.44 eV off against 0.38, though 70% of those measured at 0.2 eV or more had the right sign. The works were compared with those of 62 pairs, mostly from liquid drops on ceramics or glass and then raised by 28% (the median by which the solid metals' calculated surface energies exceed their liquids' measured surface tensions), and were 0.76 J/m² too high on average, most of all on nitrides, SiC and diamond, and their differences were worse than predicting none (1.04 against 0.54 J/m²). The dipole is unchecked. Where two metals' barriers were calculated to differ by 0.65 eV or more, the measured difference was typically a third of that, so a ranking of metals is the calculation's, and may not hold in real contacts. The 25 electron barriers that were calculated at 0.6 eV or less, with 1.5 eV or more for holes, were 0.5 eV too low on average. About a fifth of the library was added after this comparison: most of its magnets, ordered alloys and semimetals, every crystal of over 24 atoms, and those with Pr, Nd or a noble gas. Eleven electron barriers with those metals, seven of them Cr's, were then 0.77 eV off, or 0.43 without Cr on BN, which was 2.2 eV too low. Three more were stopped unfinished.", "properties": {"electron barrier": {"bar": "missed, with an error in a change of substrate of 0.63 eV, against a bar of 0.40 and 1.31 for predicting no change", "least_change_taken_as_resolved": "0.65 eV"}, "hole barrier": {"bar": "missed, with an error in a change of substrate of 0.80 eV, against a bar of 0.40 and 1.71 for predicting no change", "least_change_taken_as_resolved": "0.8 eV"}}, "failed": {"a barrier's change between two metals on one substrate": "an error of 0.44 eV, against a bar of 0.40 and 0.38 for predicting no change", "work of separation": "an error in a change of 1.04 J/m², against a bar of 0.45 and 0.54 for predicting no change"}}, "known_limit": "Against measurements of liquid metals on crystals with a gap, this method's works of separation did worse than predicting no change. They are those of ideal, clean faces, and can be many times the measured ones, above all on diamond, SiC and nitrides.", "warnings": ["Nothing tests how far the two crystals would react in time, or whether this interface could be grown. Other faces, endings or oxygen contents can give very different values."], "caution": "Some of these results are doubtful; see the notes after them.", "substrate": {"formula": "GeO2", "space_group": "P4_2/mnm", "lattice_lengths_A": [4.4, 4.4, 2.875], "face": "(100)", "cells_in_the_ending": 1, "outer_planes_before_relaxing": "O, Ge at 0.9 Å, O at 1.7 Å, O at 2.2 Å", "on_the_relaxed_bare_face": "each element's outermost atom lies at a depth of 0.0 Å for O and 1.0 Å for Ge", "hse06_gap_eV": 3.75, "r2scan_rvv10_gap_without_spin_orbit_coupling_eV": 2.51, "spin_orbit_coupling_included": true, "bare_ionisation_energy_eV": 9.6, "bare_electron_affinity_eV": 5.85}, "film": {"formula": "Bi2Ru2O7", "space_group": "Fd-3m", "lattice_lengths_A": [10.266, 10.266, 10.266], "face": "(110)", "cells_in_the_ending": 1, "outer_planes_before_relaxing": "O₄, Bi₂Ru₂ at 0.3 Å, O₄ at 0.7 Å, Bi₂Ru₂O₆ at 2.2 Å", "on_the_relaxed_bare_face": "each element's outermost atom lies at a depth of 0.0 Å for O, 0.2 Å for Bi and 0.5 Å for Ru", "note": "The lattice lengths are the unstrained crystal's, and the bare levels the strained film's.", "bare_work_function_eV": 4.32}, "fit": "1 cell of Bi₂Ru₂O₇(110) on 6 of GeO₂(100), with [1-10] along [01-2], in 75.9 Å² and 232 atoms; the film is strained by +5.0% and −3.0% in the plane and +0.1% along its normal", "values": {"electron_barrier_eV": 0.67, "hole_barrier_eV": 3.08, "work_of_separation_J_per_m2": 1.04, "shortest_distance_across_A": 1.85, "interface_dipole_eV": -2.2}, "standard_errors": {}, "definitions": {"electron_barrier_eV": "The substrate's conduction edge less the Fermi level.", "hole_barrier_eV": "The Fermi level less the substrate's valence edge.", "work_of_separation_J_per_m2": "The energy to part the interface into two relaxed slabs, with the film still strained.", "shortest_distance_across_A": "The shortest distance between an atom of the substrate and one of the film.", "interface_dipole_eV": "How far joining raises the film's levels against the substrate's, from where a common vacuum level puts them."}, "search": ["the learned potential PET-MAD, with D3's dispersion, relaxed 48 placings of 3 pairs of endings, and has a work of separation of 1.06 J/m² for this one", "GeO₂ ends, before relaxing and in one cell of its face, in O, Ge at 0.9 Å, O at 1.7 Å, O at 2.2 Å", "Bi₂Ru₂O₇ ends, before relaxing and in one cell of its face, in O₄, Bi₂Ru₂ at 0.3 Å, O₄ at 0.7 Å, Bi₂Ru₂O₆ at 2.2 Å"], "other_endings": ["in the same DFT with Bi₂Ru₂O₇ ending in O₂, BiRu at 0.3 Å, O₂ at 0.7 Å, Bi₂Ru₂O₆ at 2.2 Å (the cut goes through a plane of O₄, and leaves it partly filled, with O₂), which ranks 0.26 J/m² behind: electron barrier 0.68 eV, hole barrier 3.07 eV, dipole −1.76 eV and work of separation 0.84 J/m², with a bare work function of 4.77 eV for Bi₂Ru₂O₇ and O–Ge nearest across (its joined cell's furthest atom, of O, moved 1.37 Å; less sure, for a rearranged joined cell and a slab that may have changed form)", "in the same DFT with Bi₂Ru₂O₇ ending in Bi₂Ru₂O₆, O₄ at 1.5 Å, Bi₂Ru₂ at 1.8 Å, O₄ at 2.2 Å, which ranks 0.52 J/m² behind: electron barrier −0.19 eV, hole barrier 3.94 eV, dipole −1.18 eV and work of separation 0.32 J/m², with a bare work function of 4.48 eV for Bi₂Ru₂O₇ and Ru–O nearest across (its joined cell's furthest atom, of O, moved 0.99 Å; less sure, for charge in r²SCAN's own bands, a negative barrier and a slab that may have changed form)"], "bonding": "shortest distance across 1.85 Å (O–Ge, the film's atom first); contacts within 1.17 times their covalent radii and 0.7 Å of both atoms' shortest: O–Ge 5.3 per nm² at 1.85–1.99 Å, Ru–O 2.6 per nm² at 2.03–2.11 Å, Bi–O 4.0 per nm² at 2.29–2.43 Å", "structure": {"cell_A": [[5.751, 4.4, 0.0], [-5.751, 8.799, 0.0], [0.0, 0.0, 46.08]], "symbols": "O Ge O O Ge O O Ge O O Ge O O Ge O O Ge O O Ge O O Ge O O Ge O O Ge O O Ge O O Ge O O Ge O O Ge O O Ge O O Ge O O Ge O O Ge O O Ge O O Ge O O Ge O O Ge O O Ge O O Ge O O Ge O O Ge O O Ge O O Ge O O Ge O O Ge O O Ge O O Ge O O Ge O O Ge O O Ge O O Ge O O Ge O O Ge O O Ge O O Ge O O Ge O O Ge O O Ge O O Ge O O Ge O O Ge O O Ge O O Ge O Bi Bi Ru Ru O O O O O O O O O O Bi Bi Ru Ru O O O O Bi Bi Ru Ru O O O O O O O O O O Bi Bi Ru Ru O O O O Bi Bi Ru Ru O O O O O O O O O O Bi Bi Ru Ru O O O O Bi Bi Ru Ru O O O O O O O O O O Bi Bi Ru Ru O O O O", "substrate_atoms": 144, "positions_from_the_learned_potential_A": [[-2.88, 6.0, 6.8], [-1.44, 6.52, 7.77], [-2.88, 7.6, 8.54], [-1.44, 5.32, 9.16], [-2.88, 4.4, 9.97], [-1.44, 7.94, 10.81], [-2.88, 5.74, 11.32], [-1.44, 6.6, 12.17], [-2.88, 7.46, 13.03], [-1.44, 5.26, 13.52], [2.88, 8.8, 14.37], [-1.44, 7.94, 15.23], [-2.88, 5.74, 15.72], [-1.44, 6.6, 16.57], [-2.88, 7.46, 17.43], [-1.44, 5.26, 17.92], [2.88, 8.8, 18.77], [-1.43, 7.96, 19.65], [-2.85, 5.74, 20.17], [-1.41, 6.65, 21.02], [-2.9, 7.53, 21.83], [-1.45, 5.35, 22.43], [-2.88, 4.44, 23.27], [-1.44, 7.86, 23.95], [-2.88, 10.4, 6.8], [-1.44, 10.92, 7.77], [2.88, 3.2, 8.54], [-1.44, 9.72, 9.16], [-2.88, 8.8, 9.97], [4.31, 3.54, 10.81], [-2.88, 10.14, 11.32], [-1.44, 11.0, 12.17], [2.88, 3.06, 13.03], [-1.44, 9.65, 13.52], [-2.88, 8.8, 14.37], [4.31, 3.54, 15.23], [-2.88, 10.14, 15.72], [-1.44, 11.0, 16.57], [2.88, 3.06, 17.43], [-1.44, 9.65, 17.92], [-2.88, 8.8, 18.77], [4.31, 3.52, 19.63], [-2.9, 10.11, 20.14], [-1.44, 10.93, 20.91], [2.87, 3.06, 21.74], [-1.42, 9.75, 22.39], [-2.86, 8.85, 23.21], [4.28, 3.62, 24.0], [-0.0, 1.6, 6.8], [1.44, 2.12, 7.77], [0.0, 3.2, 8.54], [-4.31, 9.72, 9.16], [0.0, 0.0, 9.97], [1.44, 3.54, 10.81], [-0.0, 1.34, 11.32], [1.44, 2.2, 12.17], [-0.0, 3.06, 13.03], [-4.31, 9.65, 13.52], [0.0, 0.0, 14.37], [1.44, 3.54, 15.23], [0.0, 1.34, 15.72], [1.44, 2.2, 16.57], [-0.0, 3.06, 17.43], [-4.31, 9.65, 17.92], [0.0, 0.0, 18.77], [1.43, 3.54, 19.62], [-0.04, 1.32, 20.17], [1.39, 2.21, 20.95], [0.0, 3.14, 21.82], [-4.35, 9.79, 22.39], [-0.02, 13.08, 22.99], [1.48, 3.68, 24.08], [-0.0, 6.0, 6.8], [1.44, 6.52, 7.77], [0.0, 7.6, 8.54], [1.44, 5.32, 9.16], [0.0, 4.4, 9.97], [1.44, 7.94, 10.81], [-0.0, 5.74, 11.32], [1.44, 6.6, 12.17], [0.0, 7.46, 13.03], [1.44, 5.26, 13.52], [0.0, 4.4, 14.37], [1.44, 7.94, 15.23], [-0.0, 5.74, 15.72], [1.44, 6.6, 16.57], [0.0, 7.46, 17.43], [1.44, 5.26, 17.92], [0.0, 4.4, 18.77], [1.44, 7.95, 19.63], [0.0, 5.75, 20.17], [1.43, 6.66, 21.0], [0.02, 7.54, 21.84], [1.46, 5.41, 22.44], [0.0, 4.44, 23.23], [1.45, 7.95, 24.09], [-0.0, 10.4, 6.8], [1.44, 10.92, 7.77], [0.0, 12.0, 8.54], [1.44, 9.72, 9.16], [0.0, 8.8, 9.97], [-4.31, 7.94, 10.81], [-0.0, 10.14, 11.32], [1.44, 11.0, 12.17], [-0.0, 11.85, 13.03], [1.44, 9.65, 13.52], [0.0, 8.8, 14.37], [-4.31, 7.94, 15.23], [-0.0, 10.14, 15.72], [1.44, 11.0, 16.57], [-0.0, 11.85, 17.43], [1.44, 9.65, 17.92], [0.0, 8.8, 18.77], [-4.31, 7.94, 19.63], [0.02, 10.11, 20.15], [-4.28, 6.59, 20.96], [-0.02, 11.85, 21.73], [1.44, 9.79, 22.49], [0.0, 8.85, 23.31], [-4.41, 8.09, 24.06], [2.87, 6.0, 6.8], [4.31, 6.52, 7.77], [2.88, 7.6, 8.54], [4.31, 5.32, 9.16], [2.88, 4.4, 9.97], [-1.44, 3.54, 10.81], [2.88, 5.74, 11.32], [4.31, 6.6, 12.17], [2.88, 7.46, 13.03], [4.31, 5.26, 13.52], [2.88, 4.4, 14.37], [-1.44, 3.54, 15.23], [2.88, 5.74, 15.72], [4.31, 6.6, 16.57], [2.88, 7.46, 17.43], [4.31, 5.26, 17.92], [2.88, 4.4, 18.77], [-1.43, 3.54, 19.62], [2.87, 5.74, 20.19], [-1.46, 2.27, 21.0], [2.88, 7.55, 21.84], [4.3, 5.36, 22.43], [2.84, 4.26, 23.04], [-1.42, 3.47, 24.05], [-1.35, 2.07, 39.28], [1.87, 3.4, 38.24], [1.56, 9.95, 38.3], [-1.34, 7.75, 38.19], [0.43, 1.52, 38.34], [2.84, 5.51, 38.24], [0.26, 8.61, 38.67], [-2.9, 6.88, 38.74], [-1.88, 11.38, 38.42], [-1.26, 3.97, 38.51], [0.61, 10.98, 37.0], [2.41, 9.03, 36.87], [-0.96, 6.42, 36.88], [-1.74, 9.07, 36.85], [1.78, 6.51, 36.52], [-4.57, 9.08, 36.61], [-1.31, 11.06, 36.64], [-1.39, 4.5, 36.59], [2.46, 2.54, 36.31], [0.56, 4.25, 36.34], [3.9, 7.02, 36.03], [4.86, 4.11, 36.06], [-1.4, 8.01, 34.77], [1.61, 9.98, 34.77], [1.48, 3.39, 34.77], [4.37, 5.56, 34.75], [0.88, 7.86, 34.85], [-3.67, 7.88, 34.86], [0.54, 1.6, 34.87], [2.44, 5.16, 34.85], [-1.81, 5.14, 34.77], [-0.93, 10.33, 34.78], [0.49, 4.2, 33.34], [2.51, 2.59, 33.33], [4.84, 4.26, 33.3], [3.94, 6.89, 33.3], [-4.33, 8.66, 32.86], [1.37, 6.88, 32.86], [-1.36, 4.48, 32.99], [-1.39, 11.06, 32.97], [2.44, 9.08, 32.68], [0.55, 10.9, 32.67], [-1.81, 9.09, 32.66], [-0.91, 6.45, 32.62], [4.36, 5.85, 31.25], [1.62, 3.37, 31.23], [1.5, 9.99, 31.15], [-1.39, 7.76, 31.17], [0.84, 1.29, 31.17], [2.11, 5.59, 31.16], [0.51, 8.23, 31.21], [-3.25, 7.29, 31.22], [-1.83, 11.64, 31.16], [-0.96, 3.77, 31.16], [0.54, 10.88, 29.66], [2.55, 9.17, 29.88], [-0.92, 6.4, 29.82], [-1.71, 9.14, 29.88], [1.25, 6.59, 29.27], [-4.38, 8.63, 29.15], [-1.38, 10.92, 29.41], [-1.46, 4.51, 29.39], [2.51, 2.69, 29.21], [0.51, 4.43, 29.23], [3.94, 6.85, 29.15], [4.89, 4.17, 29.13], [-1.73, 7.26, 26.09], [1.05, 9.73, 26.76], [1.48, 3.4, 27.83], [4.29, 5.54, 27.74], [0.61, 7.51, 26.78], [-3.89, 8.05, 26.94], [0.52, 1.56, 27.93], [2.31, 5.2, 27.69], [-1.77, 5.28, 27.53], [-1.0, 10.24, 27.41], [0.22, 3.78, 26.61], [2.52, 2.52, 26.54], [4.63, 4.11, 26.52], [3.59, 7.05, 26.59], [1.14, 0.95, 25.76], [1.8, 6.19, 25.53], [-1.34, 4.26, 25.9], [-1.5, 11.27, 25.75], [-2.82, 5.39, 25.08], [-0.04, 10.06, 24.92], [-2.69, 9.88, 24.75], [-0.26, 5.61, 24.81]], "relaxed_positions_A": [[-2.88, 6.0, 6.8], [-1.44, 6.52, 7.77], [-2.88, 7.6, 8.54], [-1.44, 5.32, 9.16], [-2.88, 4.4, 9.97], [-1.44, 7.94, 10.81], [-2.88, 5.74, 11.32], [-1.44, 6.6, 12.17], [-2.88, 7.46, 13.03], [-1.44, 5.26, 13.52], [2.88, 8.8, 14.37], [-1.44, 7.94, 15.23], [-2.88, 5.74, 15.72], [-1.44, 6.6, 16.57], [-2.88, 7.46, 17.43], [-1.44, 5.26, 17.92], [2.88, 8.8, 18.77], [-1.44, 7.95, 19.62], [-2.85, 5.73, 20.15], [-1.41, 6.64, 21.03], [-2.89, 7.53, 21.8], [-1.45, 5.34, 22.4], [-2.88, 4.44, 23.28], [-1.43, 7.86, 23.94], [-2.88, 10.4, 6.8], [-1.44, 10.92, 7.77], [2.88, 3.2, 8.54], [-1.44, 9.72, 9.16], [-2.88, 8.8, 9.97], [4.31, 3.54, 10.81], [-2.88, 10.14, 11.32], [-1.44, 11.0, 12.17], [2.88, 3.06, 13.03], [-1.44, 9.65, 13.52], [-2.88, 8.8, 14.37], [4.31, 3.54, 15.23], [-2.88, 10.14, 15.72], [-1.44, 11.0, 16.57], [2.88, 3.06, 17.43], [-1.44, 9.65, 17.92], [-2.88, 8.8, 18.77], [4.31, 3.52, 19.61], [-2.89, 10.11, 20.12], [-1.43, 10.92, 20.91], [2.88, 3.05, 21.71], [-1.42, 9.75, 22.38], [-2.86, 8.82, 23.21], [4.27, 3.64, 23.99], [-0.0, 1.6, 6.8], [1.44, 2.12, 7.77], [0.0, 3.2, 8.54], [-4.31, 9.72, 9.16], [0.0, 0.0, 9.97], [1.44, 3.54, 10.81], [-0.0, 1.34, 11.32], [1.44, 2.2, 12.17], [0.0, 3.06, 13.03], [-4.31, 9.65, 13.52], [0.0, 0.0, 14.37], [1.44, 3.54, 15.23], [0.0, 1.34, 15.72], [1.44, 2.2, 16.57], [0.0, 3.06, 17.43], [-4.31, 9.65, 17.92], [0.0, 0.0, 18.77], [1.44, 3.53, 19.6], [-0.03, 1.33, 20.14], [1.39, 2.2, 20.95], [-0.0, 3.13, 21.81], [-4.36, 9.77, 22.37], [-0.02, 13.08, 23.0], [1.5, 3.65, 24.05], [-0.0, 6.0, 6.8], [1.44, 6.52, 7.77], [0.0, 7.6, 8.54], [1.44, 5.32, 9.16], [0.0, 4.4, 9.97], [1.44, 7.94, 10.81], [-0.0, 5.74, 11.32], [1.44, 6.6, 12.17], [0.0, 7.46, 13.03], [1.44, 5.26, 13.52], [0.0, 4.4, 14.37], [1.44, 7.94, 15.23], [0.0, 5.74, 15.72], [1.44, 6.6, 16.57], [0.0, 7.46, 17.43], [1.44, 5.26, 17.92], [0.0, 4.4, 18.77], [1.45, 7.95, 19.61], [0.0, 5.73, 20.16], [1.43, 6.66, 21.0], [0.02, 7.54, 21.83], [1.47, 5.39, 22.42], [0.01, 4.44, 23.24], [1.44, 7.91, 24.05], [-0.0, 10.4, 6.8], [1.44, 10.92, 7.77], [0.0, 12.0, 8.54], [1.44, 9.72, 9.16], [0.0, 8.8, 9.97], [-4.31, 7.94, 10.81], [-0.0, 10.14, 11.32], [1.44, 11.0, 12.17], [0.0, 11.85, 13.03], [1.44, 9.65, 13.52], [0.0, 8.8, 14.37], [-4.31, 7.94, 15.23], [0.0, 10.14, 15.72], [1.44, 11.0, 16.57], [0.0, 11.85, 17.43], [1.44, 9.65, 17.92], [0.0, 8.8, 18.77], [-4.32, 7.94, 19.62], [0.03, 10.1, 20.12], [-4.27, 6.58, 20.97], [-0.01, 11.86, 21.72], [1.44, 9.78, 22.47], [0.0, 8.85, 23.33], [-4.41, 8.04, 24.03], [2.87, 6.0, 6.8], [4.31, 6.52, 7.77], [2.88, 7.6, 8.54], [4.31, 5.32, 9.16], [2.88, 4.4, 9.97], [-1.44, 3.54, 10.81], [2.88, 5.74, 11.32], [4.31, 6.6, 12.17], [2.88, 7.46, 13.03], [4.31, 5.26, 13.52], [2.88, 4.4, 14.37], [-1.44, 3.54, 15.23], [2.88, 5.74, 15.72], [4.31, 6.6, 16.57], [2.88, 7.46, 17.43], [4.31, 5.26, 17.92], [2.88, 4.4, 18.77], [-1.44, 3.55, 19.61], [2.87, 5.74, 20.15], [-1.46, 2.26, 20.99], [2.88, 7.54, 21.82], [4.31, 5.35, 22.39], [2.84, 4.26, 23.02], [-1.4, 3.44, 24.01], [-1.37, 2.08, 39.29], [1.85, 3.41, 38.25], [1.54, 9.96, 38.3], [-1.36, 7.76, 38.2], [0.42, 1.53, 38.35], [2.82, 5.52, 38.25], [0.24, 8.62, 38.68], [-2.92, 6.89, 38.75], [-1.9, 11.39, 38.43], [-1.28, 3.98, 38.52], [0.59, 10.99, 37.01], [2.39, 9.04, 36.87], [-0.98, 6.43, 36.88], [-1.76, 9.09, 36.85], [1.76, 6.52, 36.53], [-4.59, 9.09, 36.61], [-1.33, 11.07, 36.65], [-1.41, 4.51, 36.59], [2.44, 2.55, 36.32], [0.55, 4.26, 36.35], [3.88, 7.03, 36.03], [4.84, 4.12, 36.06], [-1.42, 8.02, 34.77], [1.59, 9.99, 34.78], [1.46, 3.4, 34.78], [4.36, 5.57, 34.75], [0.86, 7.87, 34.86], [-3.69, 7.89, 34.87], [0.53, 1.62, 34.87], [2.43, 5.17, 34.86], [-1.83, 5.15, 34.78], [-0.95, 10.34, 34.79], [0.48, 4.21, 33.34], [2.49, 2.6, 33.33], [4.82, 4.27, 33.3], [3.92, 6.9, 33.3], [-4.34, 8.67, 32.87], [1.36, 6.89, 32.87], [-1.38, 4.49, 33.0], [-1.41, 11.07, 32.97], [2.42, 9.09, 32.68], [0.53, 10.91, 32.67], [-1.83, 9.1, 32.66], [-0.93, 6.46, 32.63], [4.34, 5.86, 31.25], [1.6, 3.38, 31.24], [1.49, 10.0, 31.15], [-1.41, 7.78, 31.17], [0.82, 1.3, 31.18], [2.09, 5.6, 31.17], [0.49, 8.24, 31.21], [-3.27, 7.3, 31.22], [-1.85, 11.65, 31.17], [-0.98, 3.78, 31.17], [0.52, 10.89, 29.67], [2.56, 9.19, 29.9], [-0.94, 6.42, 29.81], [-1.71, 9.17, 29.92], [1.23, 6.58, 29.27], [-4.41, 8.62, 29.14], [-1.42, 10.97, 29.42], [-1.47, 4.51, 29.39], [2.45, 2.68, 29.22], [0.49, 4.39, 29.23], [3.92, 6.85, 29.15], [4.83, 4.16, 29.07], [-1.71, 7.21, 26.12], [1.05, 9.75, 26.8], [1.44, 3.39, 27.81], [4.24, 5.54, 27.71], [0.57, 7.51, 26.77], [-3.96, 8.0, 26.95], [0.48, 1.54, 27.9], [2.26, 5.18, 27.66], [-1.72, 5.29, 27.53], [-1.0, 10.24, 27.42], [0.22, 3.75, 26.56], [2.54, 2.4, 26.62], [4.55, 4.13, 26.48], [3.55, 7.08, 26.61], [1.14, 0.94, 25.77], [1.81, 6.19, 25.52], [-1.33, 4.25, 25.87], [-1.49, 11.26, 25.74], [-2.83, 5.35, 25.02], [-0.03, 10.03, 24.93], [-2.7, 9.85, 24.74], [-0.23, 5.61, 24.78]], "largest_force_eV_per_A": 0.246}, "notes_on_the_results": {"warnings": ["The joined cell has rearranged, moving an atom of Bi in Bi₂Ru₂O₇ by 1.8 Å, and another search could end elsewhere.", "In the joined cell, through much of the slab of Bi₂Ru₂O₇, some distances between neighbours have changed by about 0.3 Å beyond any strain, so it may no longer have the structure that is named."]}, "run_times": ["structure search with the learned potential PET-MAD and D3 (232 atoms): 863 s on 16 vCPUs (Intel Xeon).", "r²SCAN+rVV10 potentials and edges of a bulk crystal in our DFT code (6 atoms): 4 s on 16 vCPUs (AMD EPYC).", "HSE06 band edges of a bulk crystal in our DFT code (6 atoms): 5 s on 16 vCPUs (AMD EPYC).", "r²SCAN+rVV10 relaxation of a slab in our DFT code, 7 runs (88 to 232 atoms): 83 to 2,482 s each on 16 vCPUs (AMD EPYC, Intel Xeon).", "r²SCAN+rVV10 single point of a slab in our DFT code, 3 runs (232 atoms): 420 to 520 s each on 60 vCPUs (Intel Xeon).", "r²SCAN+rVV10 single point of a slab in our DFT code, 4 runs (88 to 144 atoms): 111 to 288 s each on 16 vCPUs (Intel Xeon)."]}